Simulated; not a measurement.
{"formula": "Ag2SiAs2", "space_group": "I-42d", "property": "infrared spectrum", "method": {"name": "r²SCAN, from the harmonic vibrations at Γ and the Born charges", "program": "dft", "known_error": "In our tests of r²SCAN on 200 measured infrared and Raman lines of 41 crystals, half of the frequencies were within 1.6% and nine in ten within 7%, soft ones worst, but no intensity was compared with a measurement."}, "notes": ["By symmetry, the optical modes are 2A1 + 3B1, seen in Raman spectra alone; 4B2 + 7E, seen in both Raman and infrared spectra; and 4A2, seen in neither.", "Only a few kinds of bond are examined in naming a mode's motion, so it may also stretch others.", "The lines are at their harmonic, transverse frequencies, and a negative one is imaginary. Stability away from Γ wasn't calculated. Intensities are areas, averaged over directions and for a mole of the formula as it's written. A relative one has the largest as 100, and is null where symmetry forbids the line. Brackets give the direction of the field that is absorbed. Only the main shares of the kinetic energy are given."], "caution": "Some of these results are doubtful; see the notes after them.", "structure": {"cell": {"a": 6.812, "c": 8.878}, "sites": [["Ag", "8d", 0.4434, 0.25, 0.125], ["Si", "4a", 0, 0, 0], ["As", "8d", 0.8255, 0.25, 0.125]], "relaxed_in": "r²SCAN", "starting_structure": "a guess, made by putting other elements into another crystal's structure, and relaxing or resizing it with learned potentials"}, "values": {"infrared_active_lines": 11, "strongest_line_cm-1": null, "as_calculated_for_the_unstable_structure": {"strongest_line_cm-1": 411, "its_intensity_km_per_mol": 607, "total_intensity_km_per_mol": 879, "highest_polar_longitudinal_frequency_cm-1": 424, "lines": [{"frequency_cm-1": -38, "symmetry": "A2", "relative_intensity": null, "raman_active": false, "kinetic_energy": "Ag 85%"}, {"frequency_cm-1": 21, "symmetry": "B2 (∥ c)", "relative_intensity": 0, "raman_active": true, "kinetic_energy": "Ag 97%"}, {"frequency_cm-1": 22, "symmetry": "E (⊥ c)", "relative_intensity": 0, "raman_active": true, "kinetic_energy": "Ag 88%"}, {"frequency_cm-1": 44, "symmetry": "A2", "relative_intensity": null, "raman_active": false, "kinetic_energy": "Ag 86%"}, {"frequency_cm-1": 80, "symmetry": "B1", "relative_intensity": null, "raman_active": true, "kinetic_energy": "Ag 84%"}, {"frequency_cm-1": 91, "symmetry": "B2 (∥ c)", "relative_intensity": 0, "raman_active": true, "kinetic_energy": "As 48%, Si 27%, Ag 25%"}, {"frequency_cm-1": 92, "symmetry": "A1", "relative_intensity": null, "raman_active": true, "kinetic_energy": "Ag 93%"}, {"frequency_cm-1": 94, "symmetry": "E (⊥ c)", "relative_intensity": 0, "raman_active": true, "kinetic_energy": "Ag 58%, As 32%"}, {"frequency_cm-1": 105, "symmetry": "E (⊥ c)", "relative_intensity": 0, "raman_active": true, "kinetic_energy": "Ag 73%, As 21%"}, {"frequency_cm-1": 151, "symmetry": "E (⊥ c)", "relative_intensity": 0, "raman_active": true, "kinetic_energy": "As 94%"}, {"frequency_cm-1": 175, "symmetry": "B2 (∥ c)", "relative_intensity": 13, "raman_active": true, "kinetic_energy": "As 75%, Ag 23%"}, {"frequency_cm-1": 183, "symmetry": "A2", "relative_intensity": null, "raman_active": false, "kinetic_energy": "As 72%, Ag 28%"}, {"frequency_cm-1": 185, "symmetry": "E (⊥ c)", "relative_intensity": 9, "raman_active": true, "kinetic_energy": "As 66%, Ag 25%"}, {"frequency_cm-1": 198, "symmetry": "A1", "relative_intensity": null, "raman_active": true, "kinetic_energy": "As 93%"}, {"frequency_cm-1": 203, "symmetry": "B1", "relative_intensity": null, "raman_active": true, "kinetic_energy": "As 73%, Ag 16%"}, {"frequency_cm-1": 227, "symmetry": "A2", "relative_intensity": null, "raman_active": false, "kinetic_energy": "As 100%"}, {"frequency_cm-1": 338, "symmetry": "B1", "relative_intensity": null, "raman_active": true, "kinetic_energy": "Si 87%", "motion": "stretches Si–As"}, {"frequency_cm-1": 343, "symmetry": "B2 (∥ c)", "relative_intensity": 20, "raman_active": true, "kinetic_energy": "Si 62%, As 37%", "motion": "stretches Si–As"}, {"frequency_cm-1": 392, "symmetry": "E (⊥ c)", "relative_intensity": 0, "raman_active": true, "kinetic_energy": "Si 83%, As 17%", "motion": "stretches Si–As"}, {"frequency_cm-1": 411, "symmetry": "E (⊥ c)", "relative_intensity": 100, "raman_active": true, "kinetic_energy": "Si 79%, As 21%", "motion": "stretches Si–As"}]}}, "ground_state": {"method": "r²SCAN", "program": "dft", "energy_above_hull_meV_per_atom": 56, "magnetic_order": "none"}, "notes_on_the_results": {"notes": ["No line or strength counts as a value, since the structure is unstable.", "The Born charges, as means over directions and each element's atoms, are 0.82 for Ag, 2.21 for Si and −1.92 for As. A line's dipole needn't follow from the mean Born charges, since their principal values run from 0.17 to 1.21 for Ag and from 1.55 to 2.54 for Si.", "An imaginary frequency means that in r²SCAN the crystal would distort along that vibration. Moving the atoms along the vibration at 38i cm⁻¹ would lower the space group to I-4.", "The remaining notes are on the crystal's structure and ground state.", "In r²SCAN, a gap as narrow as this crystal's is often half the real one, or less."]}, "run_times": {"this_property": ["r²SCAN DFPT Γ-point phonons, permittivity and Born charges with their ground state (10 atoms, 192 k-points, further k-points of its own for the field's response): 2.2 min on 16 vCPUs (Intel Xeon)."]}}